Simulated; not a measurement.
{"formula": "AgInAs2O7", "space_group": "C2/c", "property": "band gap", "method": {"name": "HSE06, without phonons or spin–orbit coupling, but for the values that name the coupling", "program": "dft", "known_error": "In our tests on 80 compounds of Cu or Ag, HSE06 missed the measured gap by 0.35 eV on average, and was usually too narrow."}, "notes": ["Coordinates of k are in the reciprocal axes of the conventional cell."], "values": {"band_gap_eV": 2.84, "gap_type": "indirect", "valence_top_at": "zone-boundary point k = (1, 0, 0)", "conduction_bottom_at": "Γ", "least_direct_gap_eV": 2.97, "least_direct_gap_at": "Γ", "band_gap_with_spin_orbit_eV": 2.78}, "structure": {"cell": {"a": 10.34, "b": 8.767, "c": 14.024, "beta": 109.82}, "sites": [["Ag", "8f", 0.088, 0.1465, 0.1194], ["In", "8f", 0.1395, 0.2676, 0.6412], ["As", "8f", 0.1244, 0.4587, 0.4233], ["As", "8f", 0.1701, 0.0803, 0.8672], ["O", "8f", 0.022, 0.4637, 0.6489], ["O", "8f", 0.0233, 0.0991, 0.8924], ["O", "8f", 0.0958, 0.2999, 0.4809], ["O", "8f", 0.177, 0.0932, 0.3195], ["O", "8f", 0.1944, 0.4006, 0.0176], ["O", "8f", 0.197, 0.2288, 0.8015], ["O", "8f", 0.2416, 0.4309, 0.3675]], "relaxed_in": "r²SCAN", "starting_structure": "a guess, made by putting other elements into another crystal's structure, and relaxing or resizing it with learned potentials"}, "ground_state": {"method": "r²SCAN", "program": "dft", "energy_above_hull_meV_per_atom": 0, "band_gap_eV": 1.52, "magnetic_order": "none"}, "notes_on_the_results": {"notes": ["The gap with spin–orbit coupling is HSE06's, less the 0.06 eV that the coupling takes from the gap in r²SCAN on this structure."]}, "run_times": {"this_property": ["HSE06 single point with band energies (44 atoms, 30 k-points, bands at 4 k-points): 56 s on 32 vCPUs (Intel Xeon).", "r²SCAN+SOC single point with band energies (44 atoms, 24 k-points, with a search for the band edges over many further k-points): 2.9 min on 16 vCPUs (Intel Xeon).", "Together these used 76 vCPU-minutes.", "Of these, the runs added for a study of the band edges with spin–orbit coupling (methods run: r²SCAN+SOC) used 46 vCPU-minutes.", "A calculation may also rest on runs that weren't added for it."]}}